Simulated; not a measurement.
{"title": "Electromigration barriers: the Ni antisite with a vacancy in NiAl", "crystal": {"formula": "NiAl", "structure": "CsCl type", "space group": "Pm-3m (221)", "r²SCAN conventional cell's edges in Å, and its angles": [2.864, 2.864, 2.864, 90.0, 90.0, 90.0]}, "method": "Plane-wave PAW DFT in our DFT code, in a periodic cell of 108 sites, at the perfect crystal's lattice at 0 K, with no spin–orbit coupling or zero-point energy. The learned potential PET-MAD proposed the starting structures, and gives none of the values. Structures and vibrations are r²SCAN's, without spin, with 0.25 eV of Gaussian smearing and k-points about 0.26 Å⁻¹ apart. Energies are single points on an interpolated mesh that is three times as fine, extrapolated from 0.15 eV of smearing to none, each with a search for lower electronic and magnetic states at 0.37 Å⁻¹. PBEsol and RPBE take those structures, scaled to their own volumes of the crystal. The smooth cutoff's middle is 480 eV in r²SCAN and 360 eV in the others. Each energy is corrected to zero pressure, by r²SCAN's stress and bulk modulus. The vibrations of form 2, form 4 and form 3 were run separately, in 21 minutes on an H100, and aren't among its listed runs.", "lab_check": "This method missed its lab check. The main method differed from the measured values of 12 energies of vacancies' formation and migration by 12% on average; 5 elements' activation energies of self-diffusion by 3% on average; 5 elements' diffusion coefficients at high temperatures by a factor of 6.9 on average (all too low); 7 tracers' activation energies in compounds by 27% on average (5 too high); and 4 tracers' diffusion coefficients in compounds by a factor of 110 on average (all too low). Those are in Al, Co, Cu, Mo, MoSi2, Ni2Si, Ni3Al, NiAl, TiAl and W, and we found no firm value for Ru, Rh or Ir. Only the compounds' tracers were outside our limits. Compounds were taken as exactly stoichiometric, though a slight excess of one element can move their energies by more than these misses.", "our_tests": "In r²SCAN, in five or six crystals of high symmetry, cells of over twice the size moved 24 single defects' formation energies by 2% on average (0.13 eV at most), and 10 vacancies' barriers by 2% (0.08 eV). One of those cells' 9 searches for an interstitial missed its lowest form, by 0.2 eV. Denser k-points moved such energies by under 1% on average, and prefactors by up to threefold. A second search, on another potential, repeated 20 of 20 defects' barriers, and VASP's single points differed on 13 by under 1% on average (0.04 eV at most). A search can still miss a lower form or route. ", "about": "As this defect travels it carries 2 Al atoms the other way and 1 Ni atom with it. A migration barrier is the highest saddle of the lowest route found on which the defect advances without end, over the lowest form that has the same atoms, which needn't lie on that route. How much it carries depends on its number too, so the activation energy adds its formation energy, with atoms taken from or given to the bulk. That is an effective energy at 300 °C, with the chemical potentials that the bulk's single defects set at the exact composition. Rates are from classical harmonic transition-state theory, with the forms in equilibrium with each other, and are poor for barriers under about 0.15 eV. All methods use r²SCAN's vibrations of all the free atoms, in which any mode under 1.0 THz counts as that, but for a saddle's unstable one. Diffusion is that of a walk on the listed hops. A hop with no prefactor of its own takes that of r²SCAN's limiting one, and a form with no vibrations of its own takes the entropy of r²SCAN's lowest. The walk's count of parallel paths can be threefold off. The temperatures stand for a working chip, an accelerated test and the hottest step in making its wiring, at zero pressure. The current's force isn't calculated here. Lengths are in Å, volumes in Å³, charges in e and moments in μB. Bader charges are rough, and are left out where the program found their basins unstable. In r²SCAN the Ni antisite with a vacancy rests at 0 K as Ni vacancy and 2 × Ni on Al's site, which is 0.58 eV lower, and its barrier counts from there.", "search": {"about": "The potential tried hops of near atoms of either element into an empty site, and of two in a chain where one alone fell back. The defect had to stay within about 5 Å across, with at most three further misplaced atoms or empty sites. It sought no saddle over 7 eV. r²SCAN screened the likely hops by single points, and refined the lowest routes by climbing-image elastic bands.", "on the potential": {"forms": 112, "elastic bands": 201}, "in r²SCAN": {"single points": 41, "relaxations": 10, "elastic bands": 6}}, "effective formation energy of its lowest form, eV": {"r²SCAN": 1.87, "PBEsol": 1.78, "RPBE": 1.61, "spread": "0.26 eV, or 15% of their mean size"}, "binding energy of form 1 against its parts far apart (Ni vacancy and 2 × Ni on Al's site), in eV, positive if bound": {"r²SCAN": 0.18, "PBEsol": 0.22, "RPBE": 0.23}, "supercell": [[8.5913, 8.5913, 0.0], [8.5913, 0.0, 8.5913], [8.5913, 0.0, -8.5913]], "perfect crystal, in r²SCAN": {"Al": {"mean Bader charge": 1.94, "mean Bader volume": 5.5}, "Ni": {"mean Bader charge": -1.94, "mean Bader volume": 18.0}}, "forms, with energies over each method's lowest": [{"form": 1, "energy, eV": {"r²SCAN": 0.0, "PBEsol": 0.0, "RPBE": 0.0}, "in r²SCAN": {"parts": [{"part": "Ni vacancy", "neighbours": {"Al": "2 at 2.22, 2 at 2.32, 2 at 2.47", "Ni": "2 at 2.38, 1 at 2.88, 4 at 2.92, 1 at 2.99"}, "neighbours in the perfect cell": {"Al": "8 at 2.48", "Ni": "6 at 2.86"}, "neighbours' mean Bader charges": {"Al": 1.83, "Ni": -1.59}}, {"part": "Ni on Al's site", "neighbours": {"Ni": "5 at 2.50, 1 at 2.52, 1 at 2.56", "Al": "2 at 2.62, 1 at 2.65, 3 at 2.88"}, "Bader charge": -0.38, "Bader volume": 13.3}, {"part": "Ni on Al's site", "neighbours": {"Ni": "5 at 2.50, 1 at 2.52, 1 at 2.56", "Al": "2 at 2.62, 1 at 2.65, 3 at 2.88"}, "Bader charge": -0.38, "Bader volume": 13.3}], "the parts' distances from each other, from an antisite's lattice site": [2.48, 2.48, 4.05], "structure": {"elements, in order": "Al52Ni55", "positions": [[4.1145, 1.3458, 1.2505], [12.894, 1.4402, -4.2966], [12.8975, 4.3076, -7.1489], [7.1593, 1.4286, -4.2957], [7.1087, 1.4323, -1.4263], [7.1583, 1.4402, 1.4389], [7.1593, 1.433, 4.2956], [15.7516, 1.4401, -1.4389], [7.1621, 4.2908, -1.424], [7.1543, 4.2924, 1.4262], [15.7506, 4.2916, -4.2957], [15.7491, 7.1576, -7.1542], [10.0289, 1.432, -4.3468], [10.0235, 1.4294, -1.4317], [10.0251, 1.431, 1.43], [10.016, 1.4402, 4.2965], [10.2043, 1.3458, 7.3405], [10.0311, 4.2909, -4.2931], [10.0189, 4.2953, -1.4362], [10.0216, 4.3014, 1.4335], [10.0288, 4.2924, 4.3005], [18.6037, 4.3077, -1.4426], [10.0292, 7.1607, -1.4258], [10.0842, 7.3102, 1.3708], [18.6092, 7.1578, -4.2943], [12.885, 1.4311, -1.4301], [12.8866, 1.4295, 1.4315], [12.8812, 1.4321, 4.3466], [12.8812, 4.2925, -4.3007], [12.8884, 4.3016, -1.4336], [12.8911, 4.2954, 1.436], [12.879, 4.2909, 4.293], [12.8906, 4.2529, 7.1554], [12.8921, 7.1578, -4.2972], [12.8258, 7.3103, -1.3708], [12.8808, 7.1606, 1.4255], [12.8964, 7.1543, 4.2952], [21.4783, 7.1582, -1.4322], [15.8013, 1.4323, 1.426], [15.7557, 4.2925, -1.4263], [15.7479, 4.2908, 1.4238], [15.7507, 4.2688, 4.2955], [15.7507, 7.1731, -4.2957], [15.7523, 7.1576, -1.4372], [15.7503, 7.1545, 1.4413], [15.7507, 7.169, 4.2956], [15.7511, 7.1544, 7.1499], [18.6107, 4.2528, 1.4357], [18.6137, 7.1619, -1.4326], [18.6143, 7.1583, 1.4319], [18.6049, 7.1544, 4.2959], [21.4789, 7.1618, 1.4326], [-0.0566, -0.01, -0.0334], [2.83, -0.0101, -2.9204], [4.2343, 1.3723, -1.3708], [2.8977, -0.0102, 2.9201], [2.8637, 2.986, -0.0001], [5.7282, 0.0153, -5.7268], [5.7193, 0.0018, -2.8552], [5.7843, -0.01, 0.0333], [5.6935, 0.0266, 2.8298], [5.7322, 0.0018, 5.7227], [5.7143, 2.848, -2.8505], [5.7064, 2.8461, 0.0144], [5.7014, 2.8386, 2.8377], [5.7288, 5.7257, -0.0093], [8.5994, 0.0021, -5.7363], [8.5906, 0.0152, -2.8646], [8.5758, 0.003, -0.0035], [8.5866, 0.0018, 2.8684], [8.6252, 0.0267, 5.7614], [8.6044, 2.848, -5.7408], [8.5962, 2.844, -2.8592], [8.5868, 2.8625, -0.0027], [8.593, 2.8676, 2.8618], [8.6172, 2.8386, 5.7535], [8.5816, 5.7136, -2.8734], [8.6175, 5.754, 0.018], [8.6065, 5.7437, 2.8485], [11.4515, 0.0029, -2.8793], [11.4551, -0.0092, -0.0001], [11.4585, 0.0029, 2.8791], [11.4699, 2.846, -5.7486], [11.4521, 2.8626, -2.8685], [11.455, 2.8824, -0.0001], [11.4579, 2.8625, 2.8683], [11.4402, 2.846, 5.7485], [11.4458, 5.7258, -5.7263], [11.4731, 5.7541, -2.8377], [11.4548, 5.7126, 0.0], [11.4369, 5.7541, 2.8375], [11.4641, 5.7258, 5.7261], [14.3341, 0.0029, 0.0034], [14.317, 2.8677, -2.8619], [14.3233, 2.8626, 0.0026], [14.3139, 2.8439, 2.859], [14.323, 5.7317, -5.7234], [14.3035, 5.7438, -2.8486], [14.2926, 5.754, -0.0182], [14.3284, 5.7137, 2.8732], [14.3143, 5.7174, 5.7321], [17.2038, 2.8461, -0.0147], [17.1784, 5.7317, -2.8682], [17.1812, 5.7257, 0.0093], [17.1871, 5.7173, 2.859], [20.0463, 5.721, -0.0001], [10.0845, 1.3725, -7.2207]]}}}, {"form": 2, "energy, eV": {"r²SCAN": 0.08, "PBEsol": 0.09, "RPBE": 0.07}, "in r²SCAN": {"parts": ["Ni vacancy", "Ni on Al's site", "Ni on Al's site"], "the parts' distances from each other, from an antisite's lattice site": [2.48, 2.48, 4.96], "its vibrations' entropy over form 1's, with thermal expansion, in k": 0.2, "its share of these defects at 300 °C": 0.06}}, {"form": 3, "energy, eV": {"r²SCAN": 0.13, "PBEsol": 0.15, "RPBE": 0.15}, "in r²SCAN": {"parts": ["Ni vacancy", "Ni on Al's site", "Ni on Al's site"], "the parts' distances from each other, from an antisite's lattice site": [2.48, 4.75, 4.96], "its vibrations' entropy over form 1's, with thermal expansion, in k": 0.2, "its share of these defects at 300 °C": 0.12}}, {"form": 4, "energy, eV": {"r²SCAN": 0.14, "PBEsol": 0.16, "RPBE": 0.16}, "in r²SCAN": {"parts": ["Ni vacancy", "Ni on Al's site", "Ni on Al's site"], "the parts' distances from each other, from an antisite's lattice site": [2.48, 4.75, 4.05], "its vibrations' entropy over form 1's, with thermal expansion, in k": -0.1, "its share of these defects at 300 °C": 0.16}}, {"form": 5, "energy, eV": {"r²SCAN": 0.36, "PBEsol": 0.38, "RPBE": 0.34}, "in r²SCAN": {"parts": ["Ni vacancy", "Ni on Al's site", "Ni on Al's site"], "the parts' distances from each other, from an antisite's lattice site": [2.48, 2.48, 2.86]}}, {"form": 6, "energy, eV": {"r²SCAN": 0.58, "PBEsol": 0.7, "RPBE": 0.51}, "in r²SCAN": {"parts": ["Al vacancy", "Ni on Al's site"], "the parts' distances from each other, from an antisite's lattice site": [4.05]}}, {"form": 7, "energy, eV": {"r²SCAN": 0.65, "PBEsol": 0.76, "RPBE": 0.57}, "in r²SCAN": {"parts": ["Al vacancy", "Ni on Al's site"], "the parts' distances from each other, from an antisite's lattice site": [4.96]}}, {"form": 8, "energy, eV": {"r²SCAN": 0.69, "PBEsol": 0.82, "RPBE": 0.63}, "in r²SCAN": {"parts": ["Al vacancy", "Ni on Al's site"], "the parts' distances from each other, from an antisite's lattice site": [2.86]}}, {"form": 9, "energy, eV": {"r²SCAN": 1.7, "PBEsol": 1.67, "RPBE": 1.55}, "in r²SCAN": {"parts": ["Ni vacancy", "Al on Ni's site", "Ni on Al's site", "Ni on Al's site", "Ni on Al's site"], "the parts' distances from each other, from an antisite's lattice site": [4.05, 2.48, 2.48, 4.75, 2.48, 2.48, 2.48, 2.86, 4.05, 2.86]}}], "hops, with energies likewise": [{"hop": 1, "from form": 7, "to form": 2, "moves": ["Ni goes 2.33 Å along about ⟨11-1⟩, from Ni's site to Al's site"], "saddle, eV": {"r²SCAN": 0.98, "PBEsol": 1.0, "RPBE": 0.82}}, {"hop": 2, "from form": 6, "to form": 1, "moves": ["Ni goes 2.35 Å along about ⟨11-1⟩, from Ni's site to Al's site"], "saddle, eV": {"r²SCAN": 1.08, "PBEsol": 1.11, "RPBE": 0.91}}, {"hop": 3, "from form": 5, "to form": 8, "moves": ["Ni goes 2.29 Å along about ⟨111⟩, from Al's site to Ni's site"], "saddle, eV": {"r²SCAN": 1.12, "PBEsol": 1.13, "RPBE": 0.97}}, {"hop": 4, "from form": 9, "to form": 1, "moves": ["Ni goes 2.25 Å along about ⟨11-1⟩, from Al's site to Ni's site", "Al goes 1.79 Å along about ⟨111⟩, from Ni's site to Al's site"], "saddle, eV": {"r²SCAN": 1.84, "PBEsol": 1.74, "RPBE": 1.61}}, {"hop": 5, "from form": 6, "to form": 7, "moves": ["Al goes 2.8 Å along about ⟨010⟩, from Al's site to Al's site"], "saddle, eV": {"r²SCAN": 2.14, "PBEsol": 2.07, "RPBE": 1.82}, "r²SCAN Vineyard prefactor from form 1, THz": 3.9}, {"hop": 6, "from form": 5, "to form": 9, "moves": ["Ni goes 2.41 Å along about ⟨-111⟩, from Ni's site to Al's site", "Al goes 2.14 Å, from Al's site to Ni's site"], "saddle, eV": {"r²SCAN": 2.17, "PBEsol": 2.08, "RPBE": 1.9}, "r²SCAN Vineyard prefactor from form 1, THz": 2.8}], "directions": {"in any direction": {"the hops in one period of r²SCAN's route, each in some orientation and sense": [5, 1, 1, 5, 2, 2], "limiting hop": {"r²SCAN": 5, "PBEsol": 5, "RPBE": 5}, "migration barrier, eV": {"r²SCAN": 2.14, "PBEsol": 2.07, "RPBE": 1.82, "spread": "0.32 eV, or 16% of their mean size"}, "each method's limiting saddle over the plain Ni antisite with a vacancy, eV": {"r²SCAN": 1.56, "PBEsol": 1.37, "RPBE": 1.31}, "activation energy, with its formation, eV": {"r²SCAN": 4.01, "PBEsol": 3.85, "RPBE": 3.43, "spread": "0.58 eV, or 15% of their mean size"}, "r²SCAN migration volume": 6.8, "rates": {"r²SCAN unstable mode, i THz": 4.8, "r²SCAN Vineyard prefactor from form 1, in the fixed cell, THz": 3.9, "prefactor with thermal expansion, as used, THz": 110.0, "log10 of the passages over one such saddle each way, per second, over the number of defects in the lowest form": {"100 °C": {"r²SCAN": -14.9, "PBEsol": -13.9, "RPBE": -10.6, "spread": 4.3}, "300 °C": {"r²SCAN": -4.8, "PBEsol": -4.1, "RPBE": -2.0, "spread": 2.8}, "400 °C": {"r²SCAN": -2.0, "PBEsol": -1.4, "RPBE": 0.4, "spread": 2.4}}}, "log10 of the defect's own diffusion coefficient at 300 °C, in cm²/s": {"r²SCAN": -20.8, "PBEsol": -20.0, "RPBE": -18.0}, "limiting saddle, in r²SCAN": {"moving atoms": [{"element": "Al", "off the straight line": 0.12, "neighbours": {"Ni": "3 at 2.28, 1 at 2.31"}, "Bader charge": 1.86, "Bader volume": 7.5}], "structure": {"elements, in order": "Al52Ni55", "positions": [[4.2767, 1.4572, 1.3995], [12.8953, 1.4397, -4.2967], [12.8813, 4.2513, -7.2172], [7.1729, 1.4058, -4.3092], [7.1422, 1.4516, -1.4387], [7.2005, 1.3868, 1.4627], [7.1608, 1.4234, 4.2944], [15.7518, 1.4396, -1.4403], [7.1452, 4.2818, -1.4354], [7.1995, 4.3437, 1.4586], [15.7501, 4.3086, -4.295], [15.7301, 7.1471, -7.1815], [10.0124, 1.4098, -4.3644], [10.0261, 1.4318, -1.4425], [10.0283, 1.4146, 1.4268], [9.9926, 1.387, 4.2547], [10.0558, 1.4571, 7.1782], [10.0259, 4.3162, -4.2901], [10.0285, 4.2989, -1.4349], [10.0276, 4.3236, 1.4274], [9.9966, 4.3435, 4.2557], [18.6725, 4.2513, -1.4263], [10.0469, 7.1814, -1.4406], [10.0292, 7.2509, 1.4258], [18.6365, 7.1472, -4.2749], [12.8885, 1.4412, -1.4335], [12.8975, 1.4318, 1.4288], [12.8937, 1.4513, 4.3122], [12.8811, 4.2839, -4.3051], [12.8819, 4.2852, -1.4269], [12.8899, 4.2989, 1.4264], [12.8904, 4.2821, 4.3093], [12.8045, 2.8467, 7.2427], [12.8882, 7.1747, -4.2794], [12.8789, 7.2178, -1.4237], [12.8956, 7.1814, 1.4081], [12.8858, 7.1485, 4.3091], [21.4778, 7.1142, -1.4314], [15.8195, 1.4098, 1.4425], [15.7602, 4.2839, -1.4261], [15.7452, 4.3163, 1.4291], [15.7739, 4.3259, 4.2724], [15.7201, 7.1513, -4.265], [15.7345, 7.1748, -1.4331], [15.738, 7.1685, 1.4088], [15.7339, 7.1561, 4.3125], [15.7372, 7.1485, 7.1605], [18.5649, 4.3372, 1.4814], [18.641, 7.1391, -1.4366], [18.6321, 7.1487, 1.4142], [18.6376, 7.1684, 4.3085], [21.4829, 7.1391, 1.4053], [-0.0113, -0.0035, -0.0457], [2.8775, 0.0482, -2.8557], [2.872, 0.0463, -0.0082], [2.9093, -0.0035, 2.8752], [2.6061, 2.7989, 0.2576], [5.7187, -0.0072, -5.7391], [5.7118, 0.0324, -2.8481], [5.7194, 0.0484, -0.0134], [5.7166, 0.0001, 2.8656], [5.7193, -0.0022, 5.7356], [5.8461, 2.8726, -2.9833], [5.9362, 2.8606, 0.1456], [5.7466, 2.8651, 2.8615], [5.7172, 5.6846, -0.0187], [8.5298, -0.0834, -5.666], [8.6027, -0.007, -2.8549], [8.6051, -0.0108, -0.025], [8.592, -0.042, 2.8634], [8.5895, 0.0001, 5.7384], [8.5848, 2.8915, -5.7211], [8.609, 2.8599, -2.8872], [8.6205, 2.8651, 0.0136], [8.5957, 2.8712, 2.8594], [8.5938, 2.8651, 5.7086], [8.5994, 5.74, -2.8511], [8.613, 5.7522, -0.0125], [8.5962, 5.7696, 2.859], [11.4614, 0.0083, -2.8673], [11.4668, 0.0012, -0.0119], [11.48, -0.011, 2.8498], [11.4327, 2.8633, -5.7181], [11.4323, 2.8529, -2.8894], [11.4385, 2.8638, 0.0164], [11.4413, 2.8651, 2.8345], [11.3106, 2.8606, 5.519], [11.4788, 5.7304, -5.7301], [11.4722, 5.7315, -2.858], [11.4527, 5.7496, 0.0024], [11.4674, 5.7524, 2.842], [11.4737, 5.6848, 5.7377], [14.3224, 0.0083, -0.0063], [14.334, 2.8699, -2.879], [14.3445, 2.8529, 0.0227], [14.3424, 2.8599, 2.8457], [14.2961, 5.7229, -5.7249], [14.3013, 5.7217, -2.8461], [14.3131, 5.7315, -0.0171], [14.3062, 5.7401, 2.8555], [14.3113, 5.6991, 5.7349], [17.1732, 2.8633, 0.0223], [17.18, 5.7229, -2.841], [17.1852, 5.7304, -0.0237], [17.1748, 5.768, 2.8716], [20.0509, 5.6868, -0.0045], [9.9318, 1.3293, -7.0681]]}}}}, "for reference, copper's vacancy, calculated alike": {"migration barrier, eV": {"r²SCAN": 0.81, "PBEsol": 0.82, "RPBE": 0.69}, "activation energy, with its formation, eV": {"r²SCAN": 1.96, "PBEsol": 2.07, "RPBE": 1.68}}, "run_times": ["r²SCAN relaxation of the crystal, and its stresses in each functional, in our DFT code (2 atoms): 17 s on 16 vCPUs (AMD EPYC).", "r²SCAN relaxation in our DFT code (108 atoms): 10 s on 16 vCPUs (AMD EPYC).", "r²SCAN single point, with a search for lower electronic states, in our DFT code, 16 runs (107 to 108 atoms): 18 to 37 s each on one H200.", "PBEsol single point, with a search for lower electronic states, in our DFT code, 16 runs (107 to 108 atoms): 14 to 20 s each on one H200.", "RPBE single point, with a search for lower electronic states, in our DFT code, 16 runs (107 to 108 atoms): 13 to 20 s each on one H200.", "r²SCAN vibrations in our DFT code, 5 runs (107 to 108 atoms): 14 to 553 s each on one H200.", "search for forms and paths on a learned potential (107 atoms): 1,349 s on 16 vCPUs (AMD EPYC).", "r²SCAN single points on proposed structures in our DFT code, 7 runs (107 atoms): 106 to 155 s each on 16 vCPUs (AMD EPYC).", "r²SCAN relaxation in our DFT code, 10 runs (107 atoms): 8 to 19 s each on one H200.", "r²SCAN climbing-image elastic band in our DFT code, 6 runs (107 atoms): 19 to 23 s each on one H200."]}